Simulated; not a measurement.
{"series": "Clusters of 5 atoms on α-cristobalite SiO₂(101) with 4.9 single silanols per nm²", "what_changes": "the metal", "about": "These values are gathered from the members' own records, and the series may have further members that aren't given here. A pair of members is compared in the methods that have both. The methods disagree on it if two put it in opposite orders, each by more than any stated margin, and it's otherwise too close to tell if one is within that margin. Signs are counted likewise. A percentage is null where the mean size is within the margin. Agreement between methods doesn't show that they're right.", "quantities": [{"quantity": "heaped less flat, for the whole cluster (positive if flat is lower), in eV", "methods_and_checks": ["Slab DFT in our DFT code, on the lowest flat and heaped clusters that a search with learned potentials and DFT found. Each semilocal method relaxed those, and any hybrid's or VASP's values are single points. A positive binding is a gain. One that breaks or much stretches a bond of the slab counts as reacted, and is used only where no other was found, or where most clusters react. A cluster is heaped if an atom sits on top of others, or stands over 1.2 Å above one and clearly further from the slab, so an upright one counts. Any other is called flat, and can be tilted, puckered or even three-dimensional. Either may be a saddle. This method missed our own marks against measurements. In r²SCAN+rVV10, dimers' binding on metals had a median error of 47% (0.09 eV; always guessing the measured median gives 34%), too strong in 6 of 14, with the right sign in 10 of 11 changes over 0.1 eV. Lone atoms' binding, nearly all on metals, had a median error of 26% (0.53 eV; always guessing the measured median gives 15%), too strong in 21 of 26, with the right sign in 48 of 62 changes over 0.1 eV. Whether the flat cluster of six is the lower gave the observed wetting in 50 of 59 pairs, and wrongly said 'wets' in 9 and 'does not wet' in 0, while guessing that metals alone are wetted gets 50. No nitride, silica or passivated face was among these. The search can miss a form's lowest cluster, and the slab, its mesh or a sheet's cell can be too small. A search of twice the effort from another seed, on 25 random pairs whose surface mostly stays intact, ended over 0.1 eV lower for 8 of 129 structures and as much higher for 1 (by at most 1.2 eV, or 11% of that one's binding against free atoms). It found 6 forms that the first hadn't, and missed 3. With a denser mesh (and a metal one layer thicker) or a wider sheet, the binding per atom of 12 clusters of four against free atoms moved by at most 0.09 eV (2%). Heaped less flat moved by at most 0.11 eV (10% of its mean size), but for one case whose new search missed the lowest heap, by 2.0 eV."], "members": [{"member": "Ag", "note": "Its flat form's atoms differ in height by 0.9 Å, so that form isn't a level layer. Its own record lists doubts.", "r²SCAN+rVV10": 0.0, "PBEsol": 0.0, "rev-vdW-DF2": -0.02}, {"member": "Al", "note": "A reacted structure lies 0.3 eV lower in r²SCAN+rVV10. Its own record lists doubts.", "r²SCAN+rVV10": -0.06, "PBEsol": -0.2, "rev-vdW-DF2": -0.18}, {"member": "Au", "note": "Its own record lists doubts.", "r²SCAN+rVV10": -0.1, "PBEsol": -0.05, "rev-vdW-DF2": -0.11}, {"member": "Co", "note": "Its flat form's atoms differ in height by 1.0 Å, so that form isn't a level layer. Its own record lists doubts.", "r²SCAN+rVV10": -0.75, "rev-vdW-DF2": -0.99}, {"member": "Cu", "note": "Its flat form's atoms differ in height by 1.0 Å, so that form isn't a level layer. Its own record lists doubts.", "r²SCAN+rVV10": 0.03, "PBEsol": 0.13, "rev-vdW-DF2": 0.04}, {"member": "Fe", "note": "Its flat form's atoms differ in height by 1.0 Å, so that form isn't a level layer. A reacted structure lies 1.7 eV lower in r²SCAN+rVV10. Its own record lists doubts.", "r²SCAN+rVV10": -2.3, "PBEsol": -1.74}, {"member": "In", "note": "Its flat form's atoms differ in height by 1.1 Å, so that form isn't a level layer. Its own record lists doubts.", "r²SCAN+rVV10": -0.07, "PBEsol": -0.06, "rev-vdW-DF2": -0.06}, {"member": "Ir", "note": "Its flat form's atoms differ in height by 1.0 Å, so that form isn't a level layer. A reacted structure lies 1.1 eV lower in r²SCAN+rVV10. Its own record lists doubts.", "r²SCAN+rVV10": -0.21, "PBEsol": 0.07, "rev-vdW-DF2": 0.23}, {"member": "Mg", "note": "Its own record lists doubts.", "r²SCAN+rVV10": -0.84, "PBEsol": -0.82, "rev-vdW-DF2": -0.57}, {"member": "Mn", "note": "Its flat form's atoms differ in height by 0.9 Å, so that form isn't a level layer. A reacted structure lies 1.8 eV lower in r²SCAN+rVV10. Its own record lists doubts.", "r²SCAN+rVV10": -1.23, "PBEsol": -1.24, "rev-vdW-DF2": -1.05}, {"member": "Mo", "note": "Its flat form's atoms differ in height by 1.1 Å, so that form isn't a level layer. A reacted structure lies 2.0 eV lower in r²SCAN+rVV10. Its own record lists doubts.", "r²SCAN+rVV10": -2.19, "PBEsol": -2.66, "rev-vdW-DF2": -2.21}, {"member": "Nb", "note": "Its flat form's atoms differ in height by 1.3 Å, so that form isn't a level layer. A reacted structure lies 4.1 eV lower in r²SCAN+rVV10. Its own record lists doubts.", "r²SCAN+rVV10": -1.78, "PBEsol": -1.67, "rev-vdW-DF2": -1.76}, {"member": "Ni", "note": "Its own record lists doubts.", "r²SCAN+rVV10": -0.96}, {"member": "Pd", "note": "Its flat form's atoms differ in height by 1.8 Å, so that form isn't a level layer. Its own record lists doubts.", "r²SCAN+rVV10": -0.47}, {"member": "Rh", "note": "A reacted structure lies 1.2 eV lower in r²SCAN+rVV10. Its own record lists doubts.", "r²SCAN+rVV10": -1.03}, {"member": "Ru", "note": "A reacted structure lies 1.3 eV lower in r²SCAN+rVV10. Its own record lists doubts.", "r²SCAN+rVV10": -2.12, "PBEsol": -2.62}, {"member": "Sb", "note": "Its flat form's atoms differ in height by 2.0 Å, so that form isn't a level layer.", "r²SCAN+rVV10": -0.99, "PBEsol": -1.03, "rev-vdW-DF2": -0.89}, {"member": "Sn", "note": "Its flat form's atoms differ in height by 1.9 Å, so that form isn't a level layer. Its own record lists doubts.", "r²SCAN+rVV10": -0.48, "PBEsol": -0.55, "rev-vdW-DF2": -0.42}, {"member": "Ta", "note": "Its flat form's atoms differ in height by 1.3 Å, so that form isn't a level layer. A reacted structure lies 3.9 eV lower in r²SCAN+rVV10. Its own record lists doubts.", "r²SCAN+rVV10": -3.04, "PBEsol": -2.84, "rev-vdW-DF2": -2.99}, {"member": "Ti", "note": "Its flat form's atoms differ in height by 1.7 Å, so that form isn't a level layer. A reacted structure lies 8.6 eV lower in r²SCAN+rVV10. Its own record lists doubts.", "r²SCAN+rVV10": -0.68}, {"member": "Zn", "note": "Its flat form's atoms differ in height by 1.4 Å, so that form isn't a level layer. Its own record lists doubts.", "r²SCAN+rVV10": -0.55, "PBEsol": -0.67, "rev-vdW-DF2": -0.22}], "agreement": {"margin": 0.05, "all methods": {"on_each_member's_sign": {"agree": 13, "disagree": 1, "too_close_to_tell": 3}, "on_each_pair's_order": {"agree": 116, "disagree": 10, "too_close_to_tell": 8}}, "PBEsol against r²SCAN+rVV10": {"on_each_member's_sign": {"agree": 12, "disagree": 1, "too_close_to_tell": 3}, "on_each_pair's_order": {"agree": 108, "disagree": 6, "too_close_to_tell": 6}, "mean_difference": -0.00125, "mean_absolute_difference_as_percent_of_the_mean_size": 16.8, "mean_absolute_difference_in_changes_between_members_as_percent_of_their_mean_size": 24.3}, "rev-vdW-DF2 against r²SCAN+rVV10": {"on_each_member's_sign": {"agree": 12, "disagree": 1, "too_close_to_tell": 2}, "on_each_pair's_order": {"agree": 91, "disagree": 8, "too_close_to_tell": 6}, "mean_difference": 0.0707, "mean_absolute_difference_as_percent_of_the_mean_size": 15.3, "mean_absolute_difference_in_changes_between_members_as_percent_of_their_mean_size": 19.6}}}, {"quantity": "binding per atom, against lone adatoms, in eV", "methods_and_checks": ["Slab DFT in our DFT code, on the lowest flat and heaped clusters that a search with learned potentials and DFT found. Each semilocal method relaxed those, and any hybrid's or VASP's values are single points. A positive binding is a gain. One that breaks or much stretches a bond of the slab counts as reacted, and is used only where no other was found, or where most clusters react. A cluster is heaped if an atom sits on top of others, or stands over 1.2 Å above one and clearly further from the slab, so an upright one counts. Any other is called flat, and can be tilted, puckered or even three-dimensional. Either may be a saddle. This method missed our own marks against measurements. In r²SCAN+rVV10, dimers' binding on metals had a median error of 47% (0.09 eV; always guessing the measured median gives 34%), too strong in 6 of 14, with the right sign in 10 of 11 changes over 0.1 eV. Lone atoms' binding, nearly all on metals, had a median error of 26% (0.53 eV; always guessing the measured median gives 15%), too strong in 21 of 26, with the right sign in 48 of 62 changes over 0.1 eV. Whether the flat cluster of six is the lower gave the observed wetting in 50 of 59 pairs, and wrongly said 'wets' in 9 and 'does not wet' in 0, while guessing that metals alone are wetted gets 50. No nitride, silica or passivated face was among these. The search can miss a form's lowest cluster, and the slab, its mesh or a sheet's cell can be too small. A search of twice the effort from another seed, on 25 random pairs whose surface mostly stays intact, ended over 0.1 eV lower for 8 of 129 structures and as much higher for 1 (by at most 1.2 eV, or 11% of that one's binding against free atoms). It found 6 forms that the first hadn't, and missed 3. With a denser mesh (and a metal one layer thicker) or a wider sheet, the binding per atom of 12 clusters of four against free atoms moved by at most 0.09 eV (2%). Heaped less flat moved by at most 0.11 eV (10% of its mean size), but for one case whose new search missed the lowest heap, by 2.0 eV."], "members": [{"member": "Ag", "note": "Its flat form's atoms differ in height by 0.9 Å, so that form isn't a level layer. Its own record lists doubts.", "r²SCAN+rVV10": 1.25, "PBEsol": 1.38, "rev-vdW-DF2": 1.23}, {"member": "Al", "note": "A reacted structure lies 0.3 eV lower in r²SCAN+rVV10. Its own record lists doubts.", "r²SCAN+rVV10": 1.38, "PBEsol": 1.37, "rev-vdW-DF2": 1.21}, {"member": "Au", "note": "Its own record lists doubts.", "r²SCAN+rVV10": 1.65, "PBEsol": 1.7, "rev-vdW-DF2": 1.58}, {"member": "Co", "note": "Its flat form's atoms differ in height by 1.0 Å, so that form isn't a level layer. Its own record lists doubts.", "r²SCAN+rVV10": 1.59, "PBEsol": 2.34, "rev-vdW-DF2": 2.04}, {"member": "Cu", "note": "Its flat form's atoms differ in height by 1.0 Å, so that form isn't a level layer. Its own record lists doubts.", "r²SCAN+rVV10": 1.45, "PBEsol": 1.54, "rev-vdW-DF2": 1.43}, {"member": "Fe", "note": "Its flat form's atoms differ in height by 1.0 Å, so that form isn't a level layer. A reacted structure lies 1.7 eV lower in r²SCAN+rVV10. Its own record lists doubts.", "r²SCAN+rVV10": 1.66, "PBEsol": 2.31, "rev-vdW-DF2": 2.01}, {"member": "In", "note": "Its flat form's atoms differ in height by 1.1 Å, so that form isn't a level layer. Its own record lists doubts.", "r²SCAN+rVV10": 0.93, "PBEsol": 1.04, "rev-vdW-DF2": 0.91}, {"member": "Ir", "note": "Its flat form's atoms differ in height by 1.0 Å, so that form isn't a level layer. A reacted structure lies 1.1 eV lower in r²SCAN+rVV10. Its own record lists doubts.", "r²SCAN+rVV10": 2.7, "PBEsol": 2.6, "rev-vdW-DF2": 2.78}, {"member": "Mg", "note": "Its own record lists doubts.", "r²SCAN+rVV10": 0.52, "PBEsol": 0.48, "rev-vdW-DF2": 0.31}, {"member": "Mn", "note": "Its flat form's atoms differ in height by 0.9 Å, so that form isn't a level layer. A reacted structure lies 1.8 eV lower in r²SCAN+rVV10. Its own record lists doubts.", "r²SCAN+rVV10": 1.01, "PBEsol": 1.34, "rev-vdW-DF2": 1.1}, {"member": "Mo", "note": "Its flat form's atoms differ in height by 1.1 Å, so that form isn't a level layer. A reacted structure lies 2.0 eV lower in r²SCAN+rVV10. Its own record lists doubts.", "r²SCAN+rVV10": 2.39, "PBEsol": 3.68, "rev-vdW-DF2": 3.38}, {"member": "Nb", "note": "Its flat form's atoms differ in height by 1.3 Å, so that form isn't a level layer. A reacted structure lies 4.1 eV lower in r²SCAN+rVV10. Its own record lists doubts.", "r²SCAN+rVV10": 2.91, "PBEsol": 3.81, "rev-vdW-DF2": 3.57}, {"member": "Ni", "note": "Its own record lists doubts.", "r²SCAN+rVV10": 1.41, "PBEsol": 1.09, "rev-vdW-DF2": 1.22}, {"member": "Pd", "note": "Its flat form's atoms differ in height by 1.8 Å, so that form isn't a level layer. Its own record lists doubts.", "r²SCAN+rVV10": 0.94, "PBEsol": 0.78, "rev-vdW-DF2": 0.96}, {"member": "Re", "note": "A reacted structure lies 2.2 eV lower in r²SCAN+rVV10. Its own record lists doubts.", "r²SCAN+rVV10": 3.45, "PBEsol": 4.33, "rev-vdW-DF2": 3.91}, {"member": "Rh", "note": "A reacted structure lies 1.2 eV lower in r²SCAN+rVV10. Its own record lists doubts.", "r²SCAN+rVV10": 1.69, "PBEsol": 1.91, "rev-vdW-DF2": 1.93}, {"member": "Ru", "note": "A reacted structure lies 1.3 eV lower in r²SCAN+rVV10. Its own record lists doubts.", "r²SCAN+rVV10": 2.58, "PBEsol": 3.11, "rev-vdW-DF2": 3.05}, {"member": "Sb", "note": "Its flat form's atoms differ in height by 2.0 Å, so that form isn't a level layer.", "r²SCAN+rVV10": 2.06, "PBEsol": 2.46, "rev-vdW-DF2": 2.2}, {"member": "Sn", "note": "Its flat form's atoms differ in height by 1.9 Å, so that form isn't a level layer. Its own record lists doubts.", "r²SCAN+rVV10": 1.84, "PBEsol": 2.04, "rev-vdW-DF2": 1.89}, {"member": "Ta", "note": "Its flat form's atoms differ in height by 1.3 Å, so that form isn't a level layer. A reacted structure lies 3.9 eV lower in r²SCAN+rVV10. Its own record lists doubts.", "r²SCAN+rVV10": 3.82}, {"member": "Ti", "note": "Its flat form's atoms differ in height by 1.7 Å, so that form isn't a level layer. A reacted structure lies 8.6 eV lower in r²SCAN+rVV10. Its own record lists doubts.", "r²SCAN+rVV10": 1.87, "PBEsol": 2.41, "rev-vdW-DF2": 2.13}, {"member": "W", "note": "A reacted structure lies 3.7 eV lower in r²SCAN+rVV10. In PBEsol and rev-vdW-DF2 a structure is from another search. Its own record lists doubts.", "r²SCAN+rVV10": 4.01, "rev-vdW-DF2": 4.56}, {"member": "Zn", "note": "Its flat form's atoms differ in height by 1.4 Å, so that form isn't a level layer. Its own record lists doubts.", "r²SCAN+rVV10": 0.33, "PBEsol": 0.38, "rev-vdW-DF2": 0.12}], "agreement": {"margin": 0.04, "all methods": {"on_each_member's_sign": {"agree": 22, "disagree": 0}, "on_each_pair's_order": {"agree": 210, "disagree": 10, "too_close_to_tell": 11}}, "rev-vdW-DF2 against r²SCAN+rVV10": {"on_each_member's_sign": {"agree": 22, "disagree": 0}, "on_each_pair's_order": {"agree": 213, "disagree": 7, "too_close_to_tell": 11}, "mean_difference": 0.177, "mean_absolute_difference_as_percent_of_the_mean_size": 14.4, "mean_absolute_difference_in_changes_between_members_as_percent_of_their_mean_size": 34.8}, "PBEsol against r²SCAN+rVV10": {"on_each_member's_sign": {"agree": 21, "disagree": 0}, "on_each_pair's_order": {"agree": 190, "disagree": 9, "too_close_to_tell": 11}, "mean_difference": 0.309, "mean_absolute_difference_as_percent_of_the_mean_size": 21.8, "mean_absolute_difference_in_changes_between_members_as_percent_of_their_mean_size": 51.7}}}, {"quantity": "energy per atom over the bulk metal, in eV", "methods_and_checks": ["Slab DFT in our DFT code, on the lowest flat and heaped clusters that a search with learned potentials and DFT found. Each semilocal method relaxed those, and any hybrid's or VASP's values are single points. A positive binding is a gain. One that breaks or much stretches a bond of the slab counts as reacted, and is used only where no other was found, or where most clusters react. A cluster is heaped if an atom sits on top of others, or stands over 1.2 Å above one and clearly further from the slab, so an upright one counts. Any other is called flat, and can be tilted, puckered or even three-dimensional. Either may be a saddle. This method missed our own marks against measurements. In r²SCAN+rVV10, dimers' binding on metals had a median error of 47% (0.09 eV; always guessing the measured median gives 34%), too strong in 6 of 14, with the right sign in 10 of 11 changes over 0.1 eV. Lone atoms' binding, nearly all on metals, had a median error of 26% (0.53 eV; always guessing the measured median gives 15%), too strong in 21 of 26, with the right sign in 48 of 62 changes over 0.1 eV. Whether the flat cluster of six is the lower gave the observed wetting in 50 of 59 pairs, and wrongly said 'wets' in 9 and 'does not wet' in 0, while guessing that metals alone are wetted gets 50. No nitride, silica or passivated face was among these. The search can miss a form's lowest cluster, and the slab, its mesh or a sheet's cell can be too small. A search of twice the effort from another seed, on 25 random pairs whose surface mostly stays intact, ended over 0.1 eV lower for 8 of 129 structures and as much higher for 1 (by at most 1.2 eV, or 11% of that one's binding against free atoms). It found 6 forms that the first hadn't, and missed 3. With a denser mesh (and a metal one layer thicker) or a wider sheet, the binding per atom of 12 clusters of four against free atoms moved by at most 0.09 eV (2%). Heaped less flat moved by at most 0.11 eV (10% of its mean size), but for one case whose new search missed the lowest heap, by 2.0 eV."], "members": [{"member": "Ag", "note": "Its flat form's atoms differ in height by 0.9 Å, so that form isn't a level layer. Its own record lists doubts.", "r²SCAN+rVV10": 1.51, "PBEsol": 1.48, "rev-vdW-DF2": 1.31}, {"member": "Al", "note": "A reacted structure lies 0.3 eV lower in r²SCAN+rVV10. Its own record lists doubts.", "r²SCAN+rVV10": 1.64, "PBEsol": 1.64, "rev-vdW-DF2": 1.44}, {"member": "Au", "note": "Its own record lists doubts.", "r²SCAN+rVV10": 1.62, "PBEsol": 1.58, "rev-vdW-DF2": 1.43}, {"member": "Co", "note": "Its flat form's atoms differ in height by 1.0 Å, so that form isn't a level layer. Its own record lists doubts.", "r²SCAN+rVV10": 2.47, "PBEsol": 2.68, "rev-vdW-DF2": 2.48}, {"member": "Cu", "note": "Its flat form's atoms differ in height by 1.0 Å, so that form isn't a level layer. Its own record lists doubts.", "r²SCAN+rVV10": 1.94, "PBEsol": 1.9, "rev-vdW-DF2": 1.68}, {"member": "Fe", "note": "Its flat form's atoms differ in height by 1.0 Å, so that form isn't a level layer. A reacted structure lies 1.7 eV lower in r²SCAN+rVV10. Its own record lists doubts.", "r²SCAN+rVV10": 2.42, "PBEsol": 2.58, "rev-vdW-DF2": 2.37}, {"member": "Ir", "note": "Its flat form's atoms differ in height by 1.0 Å, so that form isn't a level layer. A reacted structure lies 1.1 eV lower in r²SCAN+rVV10. Its own record lists doubts.", "r²SCAN+rVV10": 3.56, "PBEsol": 3.66, "rev-vdW-DF2": 3.41}, {"member": "Mg", "note": "Its own record lists doubts.", "r²SCAN+rVV10": 1.1, "PBEsol": 1.05, "rev-vdW-DF2": 0.9}, {"member": "Mo", "note": "Its flat form's atoms differ in height by 1.1 Å, so that form isn't a level layer. A reacted structure lies 2.0 eV lower in r²SCAN+rVV10. Its own record lists doubts.", "r²SCAN+rVV10": 3.22, "PBEsol": 3.14, "rev-vdW-DF2": 3.04}, {"member": "Nb", "note": "Its flat form's atoms differ in height by 1.3 Å, so that form isn't a level layer. A reacted structure lies 4.1 eV lower in r²SCAN+rVV10. Its own record lists doubts.", "r²SCAN+rVV10": 2.81, "PBEsol": 2.85, "rev-vdW-DF2": 2.73}, {"member": "Ni", "note": "Its own record lists doubts.", "r²SCAN+rVV10": 2.25, "PBEsol": 2.34, "rev-vdW-DF2": 2.15}, {"member": "Pd", "note": "Its flat form's atoms differ in height by 1.8 Å, so that form isn't a level layer. Its own record lists doubts.", "r²SCAN+rVV10": 2.04, "PBEsol": 2.07, "rev-vdW-DF2": 1.91}, {"member": "Re", "note": "A reacted structure lies 2.2 eV lower in r²SCAN+rVV10. Its own record lists doubts.", "r²SCAN+rVV10": 4.08, "PBEsol": 4.11, "rev-vdW-DF2": 3.91}, {"member": "Rh", "note": "A reacted structure lies 1.2 eV lower in r²SCAN+rVV10. Its own record lists doubts.", "r²SCAN+rVV10": 2.83, "PBEsol": 2.93, "rev-vdW-DF2": 2.75}, {"member": "Ru", "note": "A reacted structure lies 1.3 eV lower in r²SCAN+rVV10. Its own record lists doubts.", "r²SCAN+rVV10": 3.33, "PBEsol": 3.41, "rev-vdW-DF2": 3.24}, {"member": "Ta", "note": "Its flat form's atoms differ in height by 1.3 Å, so that form isn't a level layer. A reacted structure lies 3.9 eV lower in r²SCAN+rVV10. Its own record lists doubts.", "r²SCAN+rVV10": 3.26, "PBEsol": 3.19, "rev-vdW-DF2": 3.06}, {"member": "Ti", "note": "Its flat form's atoms differ in height by 1.7 Å, so that form isn't a level layer. A reacted structure lies 8.6 eV lower in r²SCAN+rVV10. Its own record lists doubts.", "r²SCAN+rVV10": 2.06, "PBEsol": 2.07, "rev-vdW-DF2": 2.03}, {"member": "W", "note": "A reacted structure lies 3.7 eV lower in r²SCAN+rVV10. In PBEsol and rev-vdW-DF2 a structure is from another search. Its own record lists doubts.", "r²SCAN+rVV10": 3.85, "rev-vdW-DF2": 3.57}, {"member": "Zn", "note": "Its flat form's atoms differ in height by 1.4 Å, so that form isn't a level layer. Its own record lists doubts.", "r²SCAN+rVV10": 1.2, "PBEsol": 1.14, "rev-vdW-DF2": 0.86}], "agreement": {"margin": 0.04, "all methods": {"on_each_member's_sign": {"agree": 19, "disagree": 0}, "on_each_pair's_order": {"agree": 166, "disagree": 0, "too_close_to_tell": 5}}, "rev-vdW-DF2 against r²SCAN+rVV10": {"on_each_member's_sign": {"agree": 19, "disagree": 0}, "on_each_pair's_order": {"agree": 166, "disagree": 0, "too_close_to_tell": 5}, "mean_difference": -0.154, "mean_absolute_difference_as_percent_of_the_mean_size": 6.2, "mean_absolute_difference_in_changes_between_members_as_percent_of_their_mean_size": 9.8}, "PBEsol against r²SCAN+rVV10": {"on_each_member's_sign": {"agree": 18, "disagree": 0}, "on_each_pair's_order": {"agree": 149, "disagree": 0, "too_close_to_tell": 4}, "mean_difference": 0.0267, "mean_absolute_difference_as_percent_of_the_mean_size": 2.8, "mean_absolute_difference_in_changes_between_members_as_percent_of_their_mean_size": 9.5}}}]}